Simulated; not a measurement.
{"material": "P4₂/nmc HfO₂(100) on P6₃/mmc Mg₃BN₃(10-10)", "family": "junctions of semiconductors and insulators", "design": {"substrate": "Mg3BN3", "film": "HfO2 P4_2/nmc", "fit": 1}, "method": "One abrupt interface between two stoichiometric slabs in vacuum, at 0 K, with the film strained to the substrate. Indices are on the axes of each space group's standard setting. Each crystal was relaxed beforehand in r²SCAN+rVV10 in VASP. The learned potential PET-MAD ranked its faces and endings, and with D3 chose the arrangement, and but for magnetic metals and some other magnets set the film's thinning and inner displacements and each slab's far face, which DFT holds as they are. r²SCAN+rVV10 in our DFT code (PAW, 480 eV, dipole correction) relaxed up to 6 Å on each side of the interface, and the same atoms of each slab alone, for up to three pairs of endings. The values are those of the pair with the highest work of separation less the cost of its two cuts, which is the potential's less what the bare slabs gain in DFT. Band edges are those of the unstrained bulk crystals in HSE06, plus any spin–orbit shift from r²SCAN in VASP, lined up by the atoms' potentials in each slab's middle, and followed to the interface along any field there.", "check_against_measurements": {"summary": "The valence offsets were compared with published measurements on 103 pairs, whatever face was measured, and the conduction offsets on 40, many of them derived from measured gaps. They were 0.91 and 0.93 eV off (root mean square). Half of the valence offsets were within 0.38 eV, but 19 missed by over 1 eV, and the worst by 3.9 eV. Sorted afterwards, those with a face that is said to be made neutral by a partly filled plane, or with a warning of a field, did no better than predicting no change, and those with a gap of over 6 eV were about 1.2 eV off. The work and the dipole are unchecked. About a fifth of the library was added after this comparison: most of its magnets, ordered alloys and semimetals, every crystal of over 24 atoms, and those with Pr, Nd or a noble gas.", "properties": {"valence offset": {"bar": "missed, with a mean error in a change of 0.92 eV, against a bar of 0.35 and 1.76 for predicting no change", "least_change_taken_as_resolved": "0.95 eV"}, "conduction offset": {"bar": "missed, with a mean error in a change of 0.70 eV, against a bar of 0.35 and 1.42 for predicting no change", "least_change_taken_as_resolved": "0.95 eV"}}}, "warnings": ["Nothing tests how far the two crystals would react in time, or whether this interface could be grown. Other faces, endings or oxygen contents can give very different values."], "substrate": {"formula": "Mg3BN3", "space_group": "P6_3/mmc", "lattice_lengths_A": [3.521, 3.521, 15.99], "face": "(10-10)", "cells_in_the_ending": 1, "outer_planes_before_relaxing": "Mg₂N, Mg₂B₂N₄ at 1.0 Å, Mg₂N at 2.0 Å", "on_the_relaxed_bare_face": "each element's outermost atom lies at a depth of 0.0 Å for Mg, 0.0 Å for N and 0.9 Å for B", "hse06_gap_eV": 2.58, "r2scan_rvv10_gap_without_spin_orbit_coupling_eV": 1.81, "spin_orbit_coupling_included": false, "bare_ionisation_energy_eV": 4.62, "bare_electron_affinity_eV": 2.04}, "film": {"formula": "HfO2", "space_group": "P4_2/nmc", "lattice_lengths_A": [3.564, 3.564, 5.152], "face": "(100)", "cells_in_the_ending": 1, "outer_planes_before_relaxing": "HfO₂, HfO₂ at 1.8 Å", "on_the_relaxed_bare_face": "each element's outermost atom lies at a depth of 0.0 Å for O and 0.4 Å for Hf", "note": "The lattice lengths are the unstrained crystal's, and the bare levels the strained film's.", "hse06_gap_eV": 6.3, "r2scan_rvv10_gap_without_spin_orbit_coupling_eV": 5.16, "spin_orbit_coupling_included": true, "bare_ionisation_energy_eV": 7.52, "bare_electron_affinity_eV": 1.22}, "fit": "3 cells of HfO₂(100) on 1 of Mg₃BN₃(10-10), with [010] along [1-210], in 56.3 Å² and 183 atoms; the film is strained by +3.5% and −1.2% in the plane and +0.4% along its normal", "values": {"valence_offset_eV": -2.11, "conduction_offset_eV": 1.61, "work_of_separation_J_per_m2": 2.0, "shortest_distance_across_A": 1.98, "interface_dipole_eV": 0.78, "alignment": "straddling (type I), with the lower conduction edge in Mg₃BN₃ and the higher valence edge in Mg₃BN₃"}, "standard_errors": {}, "definitions": {"valence_offset_eV": "The film's valence edge less the substrate's.", "conduction_offset_eV": "The film's conduction edge less the substrate's.", "work_of_separation_J_per_m2": "The energy to part the interface into two relaxed slabs, with the film still strained.", "shortest_distance_across_A": "The shortest distance between an atom of the substrate and one of the film.", "interface_dipole_eV": "How far joining raises the film's levels against the substrate's, from where a common vacuum level puts them."}, "search": ["the learned potential PET-MAD, with D3's dispersion, relaxed 32 placings, and has a work of separation of 2.01 J/m² for this one", "Mg₃BN₃ ends, before relaxing and in one cell of its face, in Mg₂N, Mg₂B₂N₄ at 1.0 Å, Mg₂N at 2.0 Å", "HfO₂ ends, before relaxing and in one cell of its face, in HfO₂, HfO₂ at 1.8 Å"], "other_endings": [], "bonding": "shortest distance across 1.98 Å (O–Mg, the film's atom first); contacts within 1.17 times their covalent radii and 0.7 Å of both atoms' shortest: O–Mg 7.1 per nm² at 1.98–2.14 Å, Hf–N 5.3 per nm² at 2.06–2.39 Å, Hf–B 3.6 per nm² at 2.86–2.96 Å", "structure": {"cell_A": [[3.521, 0.0, 0.0], [0.0, 15.99, 0.0], [0.0, 0.0, 50.4]], "symbols": "Mg Mg N Mg Mg B B N N N N Mg Mg N Mg Mg N Mg Mg B B N N N N Mg Mg N Mg Mg N Mg Mg B B N N N N Mg Mg N Mg Mg N Mg Mg B B N N N N Mg Mg N Mg Mg N Mg Mg B B N N N N Mg Mg N Mg Mg N Mg Mg B B N N N N Mg Mg N Hf O O Hf O O Hf O O Hf O O Hf O O Hf O O Hf O O Hf O O Hf O O Hf O O Hf O O Hf O O Hf O O Hf O O Hf O O Hf O O Hf O O Hf O O Hf O O Hf O O Hf O O Hf O O Hf O O Hf O O Hf O O Hf O O Hf O O Hf O O Hf O O Hf O O Hf O O Hf O O Hf O O", "substrate_atoms": 84, "positions_from_the_learned_potential_A": [[3.52, 2.03, 6.86], [3.52, 5.97, 6.87], [3.52, 4.0, 6.86], [1.76, 11.98, 7.93], [1.76, 3.99, 7.79], [1.76, 15.87, 7.72], [1.76, 8.13, 7.72], [1.76, 14.56, 7.87], [1.76, 1.24, 7.65], [1.76, 6.77, 7.65], [1.76, 9.44, 7.87], [0.0, 14.05, 8.79], [3.52, 9.93, 8.8], [3.52, 11.99, 8.78], [1.76, 1.94, 9.76], [1.76, 6.05, 9.76], [1.76, 4.0, 9.81], [0.0, 11.99, 10.83], [3.52, 4.0, 10.82], [3.52, 15.98, 10.82], [3.52, 8.0, 10.82], [0.0, 14.64, 10.85], [0.0, 1.33, 10.79], [0.0, 6.66, 10.79], [0.0, 9.34, 10.85], [1.76, 14.03, 11.83], [1.76, 9.96, 11.83], [1.76, 11.99, 11.83], [0.0, 1.96, 12.85], [0.0, 6.03, 12.85], [0.0, 4.0, 12.85], [1.76, 11.99, 13.86], [1.76, 4.0, 13.86], [1.76, 0.0, 13.86], [1.76, 8.0, 13.86], [1.76, 14.65, 13.86], [1.76, 1.34, 13.86], [1.76, 6.66, 13.86], [1.76, 9.33, 13.86], [3.52, 14.03, 14.88], [3.52, 9.96, 14.88], [3.52, 11.99, 14.88], [1.76, 1.96, 15.9], [1.76, 6.03, 15.9], [1.76, 4.0, 15.9], [3.52, 11.99, 16.91], [3.52, 4.0, 16.91], [3.52, 0.0, 16.91], [3.52, 8.0, 16.91], [3.52, 14.65, 16.91], [3.52, 1.34, 16.91], [3.52, 6.66, 16.91], [3.52, 9.33, 16.91], [1.76, 14.03, 17.93], [1.76, 9.96, 17.93], [1.76, 11.99, 17.93], [3.46, 1.97, 18.99], [3.47, 6.0, 19.0], [3.48, 3.98, 19.02], [1.84, 11.93, 19.9], [1.72, 3.86, 20.13], [1.74, 0.13, 20.02], [1.74, 8.01, 19.99], [1.79, 14.79, 19.89], [1.68, 1.46, 20.12], [1.69, 6.68, 20.04], [1.79, 9.35, 19.93], [0.02, 14.07, 20.79], [0.02, 9.98, 20.92], [0.09, 12.02, 20.82], [1.53, 1.99, 22.32], [1.6, 6.02, 22.04], [1.69, 4.0, 22.26], [0.4, 12.2, 22.76], [3.49, 4.29, 23.35], [3.44, 15.84, 23.0], [3.42, 7.88, 22.95], [0.09, 14.53, 22.84], [3.2, 1.14, 23.24], [3.28, 6.56, 23.14], [3.52, 9.19, 22.83], [1.78, 14.13, 24.03], [1.73, 9.87, 23.81], [2.23, 11.93, 23.73], [2.88, 1.63, 43.17], [1.12, 2.79, 43.54], [1.12, 0.31, 43.47], [1.12, 4.24, 41.97], [2.88, 3.07, 41.71], [2.88, 0.33, 41.62], [2.87, 1.01, 39.68], [1.12, 1.99, 39.7], [1.12, 15.32, 39.86], [1.12, 3.61, 38.02], [2.88, 2.59, 38.02], [2.88, 15.92, 38.02], [2.88, 0.93, 36.23], [1.12, 1.95, 36.23], [1.12, 15.27, 36.23], [1.12, 3.61, 34.44], [2.88, 2.59, 34.44], [2.88, 15.92, 34.44], [2.88, 0.93, 32.65], [1.12, 1.95, 32.65], [1.12, 15.27, 32.65], [1.12, 3.61, 30.86], [2.88, 2.59, 30.86], [2.88, 15.92, 30.86], [2.89, 0.99, 29.16], [1.13, 1.99, 29.11], [1.17, 15.33, 29.08], [1.08, 3.9, 26.96], [2.86, 2.83, 27.11], [3.04, 0.16, 27.26], [2.87, 1.26, 25.54], [1.15, 2.31, 25.37], [1.44, 15.65, 25.35], [2.88, 12.29, 43.17], [1.12, 13.45, 43.54], [1.12, 10.97, 43.47], [1.12, 14.9, 41.97], [2.88, 13.73, 41.71], [2.88, 10.99, 41.62], [2.87, 11.67, 39.68], [1.12, 12.65, 39.7], [1.12, 9.99, 39.86], [1.12, 14.27, 38.02], [2.88, 13.25, 38.02], [2.88, 10.59, 38.02], [2.88, 11.59, 36.23], [1.12, 12.61, 36.23], [1.12, 9.94, 36.23], [1.12, 14.27, 34.44], [2.88, 13.25, 34.44], [2.88, 10.59, 34.44], [2.88, 11.59, 32.65], [1.12, 12.61, 32.65], [1.12, 9.94, 32.65], [1.12, 14.27, 30.86], [2.88, 13.25, 30.86], [2.88, 10.59, 30.86], [2.85, 11.68, 29.18], [1.09, 12.65, 29.17], [1.1, 9.95, 29.1], [1.07, 14.58, 27.15], [2.81, 13.5, 27.36], [2.82, 10.71, 27.39], [2.73, 11.93, 25.74], [0.96, 13.1, 25.64], [1.04, 10.4, 25.59], [2.88, 6.96, 43.17], [1.12, 8.12, 43.54], [1.12, 5.64, 43.47], [1.12, 9.57, 41.97], [2.88, 8.4, 41.71], [2.88, 5.66, 41.62], [2.87, 6.34, 39.68], [1.12, 7.32, 39.7], [1.12, 4.66, 39.86], [1.12, 8.94, 38.02], [2.88, 7.92, 38.02], [2.88, 5.26, 38.02], [2.88, 6.26, 36.23], [1.12, 7.28, 36.23], [1.12, 4.61, 36.23], [1.12, 8.94, 34.44], [2.88, 7.92, 34.44], [2.88, 5.26, 34.44], [2.88, 6.26, 32.65], [1.12, 7.28, 32.65], [1.12, 4.61, 32.65], [1.12, 8.94, 30.86], [2.88, 7.92, 30.86], [2.88, 5.26, 30.86], [2.92, 6.27, 29.1], [1.15, 7.29, 29.04], [1.04, 4.62, 28.99], [1.24, 9.19, 27.22], [3.01, 8.09, 27.15], [2.74, 5.47, 27.17], [3.13, 6.67, 25.53], [1.33, 7.69, 25.32], [0.75, 4.95, 25.21]], "relaxed_positions_A": [[3.52, 2.03, 6.86], [3.52, 5.97, 6.87], [3.52, 4.0, 6.86], [1.76, 11.98, 7.93], [1.76, 3.99, 7.79], [1.76, 15.87, 7.72], [1.76, 8.13, 7.72], [1.76, 14.56, 7.87], [1.76, 1.24, 7.65], [1.76, 6.77, 7.65], [1.76, 9.44, 7.87], [0.0, 14.05, 8.79], [3.52, 9.93, 8.8], [3.52, 11.99, 8.78], [1.76, 1.94, 9.76], [1.76, 6.05, 9.76], [1.76, 4.0, 9.81], [0.0, 11.99, 10.83], [3.52, 4.0, 10.82], [3.52, 15.98, 10.82], [3.52, 8.0, 10.82], [0.0, 14.64, 10.85], [0.0, 1.33, 10.79], [0.0, 6.66, 10.79], [0.0, 9.34, 10.85], [1.76, 14.03, 11.83], [1.76, 9.96, 11.83], [1.76, 11.99, 11.83], [0.0, 1.96, 12.85], [0.0, 6.03, 12.85], [0.0, 4.0, 12.85], [1.76, 11.99, 13.86], [1.76, 4.0, 13.86], [1.76, 0.0, 13.86], [1.76, 8.0, 13.86], [1.76, 14.65, 13.86], [1.76, 1.34, 13.86], [1.76, 6.66, 13.86], [1.76, 9.33, 13.86], [3.52, 14.03, 14.88], [3.52, 9.96, 14.88], [3.52, 11.99, 14.88], [1.76, 1.96, 15.9], [1.76, 6.03, 15.9], [1.76, 4.0, 15.9], [3.52, 11.99, 16.91], [3.52, 4.0, 16.91], [3.52, 0.0, 16.91], [3.52, 8.0, 16.91], [3.52, 14.65, 16.91], [3.52, 1.34, 16.91], [3.52, 6.66, 16.91], [3.52, 9.33, 16.91], [1.76, 14.03, 17.93], [1.76, 9.96, 17.93], [1.76, 11.99, 17.93], [3.46, 1.97, 18.98], [3.46, 6.01, 19.0], [3.48, 3.99, 19.02], [1.83, 11.93, 19.9], [1.72, 3.86, 20.14], [1.74, 0.12, 20.01], [1.74, 8.02, 19.99], [1.79, 14.78, 19.89], [1.68, 1.46, 20.12], [1.69, 6.68, 20.05], [1.78, 9.35, 19.93], [0.02, 14.08, 20.8], [0.02, 9.97, 20.92], [0.08, 12.02, 20.83], [1.54, 1.98, 22.32], [1.6, 6.02, 22.06], [1.7, 4.0, 22.26], [0.38, 12.21, 22.77], [3.5, 4.27, 23.37], [3.44, 15.85, 23.02], [3.41, 7.88, 22.97], [0.08, 14.53, 22.85], [3.22, 1.16, 23.25], [3.28, 6.56, 23.17], [3.51, 9.2, 22.84], [1.77, 14.14, 24.05], [1.72, 9.88, 23.82], [2.22, 11.94, 23.77], [2.88, 1.63, 43.18], [1.12, 2.78, 43.55], [1.12, 0.31, 43.48], [1.12, 4.23, 41.98], [2.88, 3.06, 41.72], [2.88, 0.33, 41.63], [2.88, 1.01, 39.69], [1.12, 1.98, 39.72], [1.12, 15.32, 39.87], [1.12, 3.61, 38.03], [2.88, 2.58, 38.03], [2.88, 15.91, 38.03], [2.88, 0.92, 36.24], [1.12, 1.95, 36.24], [1.12, 15.27, 36.24], [1.12, 3.61, 34.45], [2.88, 2.58, 34.45], [2.88, 15.91, 34.45], [2.88, 0.92, 32.67], [1.12, 1.95, 32.66], [1.12, 15.27, 32.67], [1.12, 3.61, 30.88], [2.88, 2.58, 30.88], [2.88, 15.91, 30.88], [2.9, 0.99, 29.17], [1.14, 1.98, 29.13], [1.17, 15.33, 29.1], [1.09, 3.9, 26.99], [2.87, 2.82, 27.13], [3.04, 0.16, 27.27], [2.88, 1.27, 25.56], [1.16, 2.32, 25.39], [1.45, 15.65, 25.36], [2.88, 12.29, 43.18], [1.12, 13.44, 43.55], [1.12, 10.97, 43.48], [1.12, 14.89, 41.98], [2.88, 13.72, 41.72], [2.88, 10.99, 41.63], [2.88, 11.67, 39.69], [1.12, 12.64, 39.72], [1.12, 9.99, 39.87], [1.12, 14.27, 38.03], [2.88, 13.24, 38.03], [2.88, 10.58, 38.03], [2.88, 11.58, 36.24], [1.12, 12.61, 36.24], [1.12, 9.94, 36.24], [1.12, 14.27, 34.45], [2.88, 13.24, 34.45], [2.88, 10.58, 34.45], [2.88, 11.58, 32.67], [1.12, 12.61, 32.66], [1.12, 9.94, 32.67], [1.12, 14.27, 30.88], [2.88, 13.24, 30.88], [2.88, 10.58, 30.88], [2.86, 11.67, 29.19], [1.1, 12.64, 29.19], [1.09, 9.95, 29.11], [1.08, 14.59, 27.17], [2.82, 13.49, 27.39], [2.81, 10.7, 27.41], [2.77, 11.92, 25.76], [0.98, 13.11, 25.67], [1.02, 10.39, 25.6], [2.88, 6.96, 43.18], [1.12, 8.11, 43.55], [1.12, 5.64, 43.48], [1.12, 9.56, 41.98], [2.88, 8.39, 41.72], [2.88, 5.66, 41.63], [2.88, 6.34, 39.69], [1.12, 7.31, 39.72], [1.12, 4.66, 39.87], [1.12, 8.94, 38.03], [2.88, 7.91, 38.03], [2.88, 5.25, 38.03], [2.88, 6.25, 36.24], [1.12, 7.28, 36.24], [1.12, 4.61, 36.24], [1.12, 8.94, 34.45], [2.88, 7.91, 34.45], [2.88, 5.25, 34.45], [2.88, 6.25, 32.67], [1.12, 7.28, 32.66], [1.12, 4.61, 32.67], [1.12, 8.94, 30.88], [2.88, 7.91, 30.88], [2.88, 5.25, 30.88], [2.92, 6.27, 29.11], [1.16, 7.29, 29.07], [1.05, 4.62, 29.0], [1.23, 9.18, 27.23], [3.0, 8.08, 27.19], [2.76, 5.46, 27.19], [3.12, 6.67, 25.55], [1.32, 7.69, 25.36], [0.78, 4.96, 25.23]], "largest_force_eV_per_A": 0.076}, "run_times": ["structure search with the learned potential PET-MAD and D3 (183 atoms): 514 s on 16 vCPUs (AMD EPYC).", "r²SCAN+rVV10 potentials and edges of a bulk crystal in our DFT code, 2 runs (6 to 14 atoms): 4 to 5 s each on 16 vCPUs (AMD EPYC).", "HSE06 band edges of a bulk crystal in our DFT code, 2 runs (6 to 14 atoms): 7 s each on 16 vCPUs (AMD EPYC).", "r²SCAN+rVV10 relaxation of a slab in our DFT code, 3 runs (84 to 183 atoms): 105 to 643 s each on 16 vCPUs (Intel Xeon).", "r²SCAN+rVV10 single point of a slab in our DFT code, 3 runs (84 to 183 atoms): 52 to 539 s each on 16 vCPUs (Intel Xeon)."]}